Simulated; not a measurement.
{"material": "perovskite BaZrO₃ with 4 Sn for Zr in 8 formula units, with its cations in a quasi-random order, stress-free", "wanted": "its energy against competing phases", "series": ["perovskite BaMO₃ with 4 Sn for M in 8 formula units, with its cations in a quasi-random order, stress-free: M changes", "perovskite BaZrO₃ with 4 M for Zr in 8 formula units, with its cations in a quasi-random order, stress-free: M changes", "perovskite AZrO₃ with 4 Sn for Zr in 8 formula units, with its cations in a quasi-random order, stress-free: A changes", "perovskite BaZrO₃ with n times 1 Sn for Zr, with its cations in a quasi-random order, stress-free: the share changes"], "method": "Plane-wave PAW DFT in VASP 6.6.1 (a patched build, r10), at 0 K and without spin, in a neutral periodic cell, Ba₈Zr₄Sn₄O₂₄. It has a cutoff of 600 eV, mostly the GW potentials, a correction for Pulay stress, and 8 k-points, moved a quarter of a step off Γ. Its cations' order is the one in that cell whose pair correlations are nearest to a random alloy's. The learned potential PET-MAD searched for distortions from 34 shaken starts, and PBEsol relaxed its lowest minimum. As the cell repeats, its added Sn atoms form an endless network of sites under 4 Å apart. Each functional relaxed the atoms and the lattice itself, and went on downhill wherever a vibration at Γ was unstable, alone or with a strain, whose stiffness was taken from the learned potential. So only distortions with this cell's period were tried. Each other phase has its own search and relaxations, in a cell and on a k-mesh of its own. HSE06's energies are for the r²SCAN+rVV10 structures, as PBEsol's on a fine k-mesh plus the hybrid's change from it on a coarse one.", "definitions": "A formula unit is that of the undoped host, BaZrO₃, with its share of any added or missing atoms. Energies have no zero-point or thermal part, and no surfaces. A cell's framework is the bonds of the cations on Zr's sites, up to 1.3 times each one's mean length. The cell counts as its phase while it keeps most of the ideal framework's bonds, gains few others, and keeps roughly its shape, so it may be tilted, distorted, or rebuilt around a dopant. Coordinations are Hoppe's effective ones. Other compounds of these elements, which weren't tried, may lie lower.", "known_errors": ["These energies have no check against measurements for such oxides.", "In four cases, finer k-meshes moved these energies by up to 1.5 meV per formula unit (6% of that difference), and HSE06's by up to 4 meV (1% of that one).", "A doped cell is one arrangement, and not an average over them. So the arrangement, and the cell's shape, can decide the sign of a change, and of a trend with the share.", "The learned potential slightly favours polar forms. Of the first 135 cells that were searched again from another seed, two ended lower, by 1 and 4 meV per formula unit. "], "a_formula_unit_could_split_into": {"perovskite BaZrO₃": 0.5, "perovskite BaSnO₃": 0.5}, "its energy over the compounds into which it could split, in meV per formula unit": {"r²SCAN+rVV10": -69.1, "PBEsol": -78.5, "LDA": -79.2, "HSE06": -62.9, "methods_agree_on_the_sign": "yes"}, "each_phase_in_r²SCAN+rVV10": {"perovskite": {"space_group": "P4_2/mmc", "a_b_c_A": [4.158, 4.158, 4.158], "volume_per_formula_unit_A3": 71.87, "mean_bond_A_and_coordination": {"Ba": [2.94, 12.0], "Zr": [2.088, 6.0], "Sn": [2.069, 6.0]}, "framework's_bonds": {"ideal": 48, "lost": 0, "new": 0}, "largest_shift_from_an_ideal_site_A": 0.02, "HSE06_gap_eV": 4.65}, "perovskite BaZrO₃": {"space_group": "I4/mcm", "a_b_c_A": [4.192, 4.197, 4.192], "volume_per_formula_unit_A3": 73.77, "mean_bond_A_and_coordination": {"Ba": [2.96, 11.9], "Zr": [2.098, 6.0]}, "framework's_bonds": {"ideal": 24, "lost": 0, "new": 0}, "largest_shift_from_an_ideal_site_A": 0.1, "HSE06_gap_eV": 4.75}, "perovskite BaSnO₃": {"space_group": "Pm-3m", "a_b_c_A": [4.121, 4.121, 4.121], "volume_per_formula_unit_A3": 69.98, "mean_bond_A_and_coordination": {"Ba": [2.914, 12.0], "Sn": [2.06, 6.0]}, "framework's_bonds": {"ideal": 24, "lost": 0, "new": 0}, "largest_shift_from_an_ideal_site_A": 0.0, "HSE06_gap_eV": 2.63}}, "run_times": ["a search with the learned potential PET-MAD, 3 runs (20 to 40 atoms): 70 to 124 s each on 16 vCPUs (AMD EPYC, Intel Xeon).", "PBEsol relaxation in VASP, 3 runs (40 atoms): 276 to 903 s each on 32 vCPUs (AMD EPYC).", "PBEsol forces on displaced atoms in VASP, 7 runs (40 atoms): 1,235 to 3,053 s each on 32 vCPUs (AMD EPYC, Intel Xeon).", "r²SCAN+rVV10 relaxation in VASP (40 atoms): 2,513 s on 32 vCPUs (AMD EPYC).", "PBEsol permittivity and Born charges by perturbation theory in VASP, 2 runs (40 atoms): 2,680 to 4,328 s each on 32 vCPUs (AMD EPYC).", "r²SCAN+rVV10 forces on displaced atoms in VASP, 3 runs (40 atoms): 838 to 1,475 s each on 32 vCPUs (AMD EPYC, Intel Xeon).", "r²SCAN+rVV10 relaxation under constant forces in VASP (40 atoms): 1,331 s on 32 vCPUs (AMD EPYC).", "r²SCAN+rVV10 levels on a fine mesh in VASP (40 atoms): 774 s on 32 vCPUs (Intel Xeon).", "PBEsol relaxation under constant forces in VASP (40 atoms): 605 s on 32 vCPUs (AMD EPYC).", "PBEsol levels on a fine mesh in VASP, 2 runs (40 atoms): 442 to 761 s each on 32 vCPUs (AMD EPYC, Intel Xeon).", "LDA relaxation in VASP (40 atoms): 824 s on 32 vCPUs (AMD EPYC).", "LDA forces on displaced atoms in VASP, 2 runs (40 atoms): 306 to 2,183 s each on 32 vCPUs (AMD EPYC).", "LDA permittivity and Born charges by perturbation theory in VASP (40 atoms): 3,898 s on 32 vCPUs (AMD EPYC).", "LDA relaxation under constant forces in VASP (40 atoms): 435 s on 32 vCPUs (AMD EPYC).", "LDA levels on a fine mesh in VASP (40 atoms): 634 s on 32 vCPUs (AMD EPYC).", "HSE06 single point in VASP, 3 runs (20 to 40 atoms): 317 to 902 s each on 32 vCPUs (AMD EPYC).", "dielectric-dependent hybrid single point in VASP (40 atoms): 1,025 s on 32 vCPUs (AMD EPYC).", "PBEsol relaxation in VASP, 7 runs (20 atoms): 140 to 1,376 s each on 16 vCPUs (AMD EPYC, Intel Xeon).", "PBEsol forces on displaced atoms in VASP, 3 runs (20 atoms): 578 to 1,087 s each on 16 vCPUs (AMD EPYC).", "r²SCAN+rVV10 relaxation in VASP, 3 runs (20 atoms): 866 to 1,662 s each on 16 vCPUs (AMD EPYC, Intel Xeon).", "PBEsol permittivity and Born charges by perturbation theory in VASP, 2 runs (20 atoms): 784 to 1,086 s each on 16 vCPUs (AMD EPYC).", "r²SCAN+rVV10 forces on displaced atoms in VASP, 4 runs (20 atoms): 717 to 1,218 s each on 16 vCPUs (AMD EPYC).", "LDA relaxation in VASP, 2 runs (20 atoms): 296 to 349 s each on 16 vCPUs (AMD EPYC).", "LDA forces on displaced atoms in VASP, 2 runs (20 atoms): 438 to 508 s each on 16 vCPUs (AMD EPYC).", "PBEsol levels on a fine mesh in VASP, 2 runs (20 atoms): 127 to 147 s each on 16 vCPUs (Intel Xeon)."]}